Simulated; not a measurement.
{"property": "wetting of a surface by a metal: the energies of its first pseudomorphic layers", "metal": "Cu", "substrate": "Pt(100)", "series": ["Whole layers on Pt(100), by the metal", "Whole layers of Cu, by the substrate"], "slab": "The slab was cut from the bulk crystal, and its lowest 2 atoms are held. Its cell has 9 atoms.", "method": "Plane-wave PAW DFT, with a dipole correction, a 17×17 k-mesh and 0.15 eV of Gaussian smearing, from which the energies are extrapolated to none. r²SCAN+rVV10 (cutoff 570 eV) chose the structures. PBEsol (420 eV), rev-vdW-DF2 (420 eV) and RPBE (420 eV) relaxed those again wherever they give a value, with no wider search. Each of these has its own lattice constant. In the DFT code each final energy had a search for lower electronic states with collinear spins, which doesn't try every magnetic order. There is no spin–orbit, zero-point or thermal term, and no vibrations were calculated. The free atom is in each method's lowest state, which needn't be the real atom's.", "search": "Each layer has one atom in the face's smallest cell. It was relaxed from each deep hollow of the best stack so far. Each method then relaxed the best again from a shifted start with no symmetry, while the other places may be saddles. The buried layer began as the first, with its atom and the substrate's top one swapped. The face's smallest cell allows nothing with a longer period, such as a slightly denser or looser layer, a dislocation, a ripple, or an alloy or antiferromagnetic order within a layer, any of which could lie lower. The clean face is unreconstructed too, which favours wetting where the real one reconstructs.", "definitions": "A layer's energy is the best stack's with it less the best without it, for each atom, over the unstrained bulk metal. If the first is negative, a whole layer is lower than large islands on this bare surface, so the metal wets it in equilibrium. If it's positive, this pseudomorphic layer alone doesn't wet.", "known_errors": "This method missed our own mark against measurements. In r²SCAN+rVV10 the first layer's sign gave the observed growth in 29 of 35 pairs, and wrongly said 'wets' in 1 and 'does not wet' in 5, while guessing that metals alone are wetted gets 29. Most of the latter misses are cobalt's. Real growth needn't be in equilibrium, and no nitride or carbide was among those pairs. On twelve of their own faces, metals' layers, which should be zero, were within 0.04 eV of it (about 1% of their cohesive energies). The smallest cell can hold a layer that isn't stable. Growing a stack layer by layer can miss a lower one. ", "doubts": ["Some of these results are doubtful; see the notes after them."], "layers'_energies_over_the_bulk_metal_eV": {"layer 1": {"r²SCAN+rVV10": -0.38, "PBEsol": -0.35, "rev-vdW-DF2": -0.38, "RPBE": -0.35}, "layer 2": {"r²SCAN+rVV10": 0.05, "PBEsol": 0.06, "rev-vdW-DF2": 0.04, "RPBE": 0.04}, "layer 3": {"r²SCAN+rVV10": 0.01, "PBEsol": 0.01, "rev-vdW-DF2": 0.01, "RPBE": 0.01}}, "agreement_on_the_sign": {"layer 1": "all 4 methods agree", "layer 2": "too close to tell, as a value is within 0.04 eV of zero", "layer 3": "too close to tell, as a value is within 0.04 eV of zero"}, "first_layer's_change_of_the_surface_energy_J_per_m2": {"r²SCAN+rVV10": -0.8, "PBEsol": -0.74, "rev-vdW-DF2": -0.77, "RPBE": -0.7}, "first_layer's_binding_against_free_atoms_eV": {"r²SCAN+rVV10": 4.52, "PBEsol": 4.43, "rev-vdW-DF2": 3.97, "RPBE": 3.39}, "first_layer_buried_under_the_substrate's_top_layer_over_lying_on_it_eV": {"r²SCAN+rVV10": 0.06, "PBEsol": 0.12, "rev-vdW-DF2": 0.11, "RPBE": 0.07}, "free_atom's_unpaired_electrons": {"r²SCAN+rVV10": 1.0, "PBEsol": 1.0, "rev-vdW-DF2": 1.0, "RPBE": 1.0}, "bulk_metal_cohesive_energy_eV": {"r²SCAN+rVV10": 4.14, "PBEsol": 4.08, "rev-vdW-DF2": 3.6, "RPBE": 3.04}, "in_r²SCAN+rVV10": {"surface_cell_ang": [[2.776, 0.0], [0.0, 2.776]], "bulk_metal": "fcc, with a = 3.561 Å", "principal_strains_of_the_layers_percent": {"against its own fcc (100)": [10.2, 10.2], "against bcc (100) at the same volume per atom": [-1.8, -1.8]}, "clean_slab": {"work_function_eV": 5.81}, "with 1 layer": {"neighbours_beneath_from_the_first_layer_up": ["4 Pt at 2.56 Å, and straight above Pt at a depth of 3.64 Å"], "bader_charges_from_the_first_layer_up_e": [0.24], "Hirshfeld_moments_from_the_first_layer_up_muB": [0.01], "top_layer's_d_band_centre_within_-10_to_8_eV_of_the_Fermi_level_eV": -1.92, "work_function_eV": 4.45, "atoms_ang": ["Pt 0.000 0.000 2.000", "Pt 1.388 1.388 3.963", "Pt 0.000 0.000 5.911", "Pt 1.388 1.388 7.874", "Pt 0.000 0.000 9.843", "Pt 1.388 1.388 11.808", "Pt 0.000 0.000 13.768", "Pt 1.388 1.388 15.731", "Pt 0.000 0.000 17.724", "Cu 1.388 1.388 19.374"]}, "with 2 layers": {"neighbours_beneath_from_the_first_layer_up": ["4 Pt at 2.63 Å, and straight above Pt at a depth of 3.73 Å", "4 Cu at 2.43 Å, and straight above Pt at a depth of 3.18 Å"], "bader_charges_from_the_first_layer_up_e": [0.2, 0.03], "Hirshfeld_moments_from_the_first_layer_up_muB": [0.0, 0.0], "top_layer's_d_band_centre_within_-10_to_8_eV_of_the_Fermi_level_eV": -2.13, "work_function_eV": 4.58, "atoms_ang": ["Pt 0.000 0.000 2.000", "Pt 1.388 1.388 3.963", "Pt 0.000 0.000 5.913", "Pt 1.389 1.389 7.879", "Pt 0.001 0.001 9.848", "Pt 1.389 1.389 11.812", "Pt 0.002 0.002 13.770", "Pt 1.390 1.390 15.735", "Pt 0.002 0.002 17.725", "Cu 1.390 1.390 19.470", "Cu 2.778 2.778 20.906"]}, "with 3 layers": {"neighbours_beneath_from_the_first_layer_up": ["4 Pt at 2.60 Å, and straight above Pt at a depth of 3.70 Å", "4 Cu at 2.47 Å, and straight above Pt at a depth of 3.20 Å", "4 Cu at 2.43 Å, and straight above Cu at a depth of 2.93 Å"], "bader_charges_from_the_first_layer_up_e": [0.21, 0.02, 0.0], "Hirshfeld_moments_from_the_first_layer_up_muB": [0.0, 0.0, 0.0], "top_layer's_d_band_centre_within_-10_to_8_eV_of_the_Fermi_level_eV": -2.29, "work_function_eV": 4.45, "atoms_ang": ["Pt 0.000 0.000 2.000", "Pt 1.388 1.388 3.963", "Pt -0.002 -0.002 5.913", "Pt 1.384 1.384 7.878", "Pt -0.006 -0.006 9.847", "Pt 1.381 1.381 11.810", "Pt -0.008 -0.008 13.767", "Pt 1.379 1.379 15.730", "Pt -0.009 -0.009 17.728", "Cu 1.379 1.379 19.430", "Cu 2.767 2.767 20.927", "Cu 4.155 4.155 22.355"]}, "with the buried layer": {"top_atoms_ang": ["Pt -0.002 -0.002 13.768", "Pt 1.386 1.386 15.744", "Cu -0.002 -0.002 17.503", "Pt 1.386 1.386 19.201"]}}, "notes_on_the_results": {"doubts": ["The program questioned the state or energy of the stack of 2 in r²SCAN+rVV10 (unconfirmed_state)."]}, "run_times": ["r²SCAN+rVV10 relaxation of a bulk metal in the DFT code, 2 runs (1 atoms): 10 s each on 8 vCPUs (AMD EPYC).", "r²SCAN+rVV10 relaxation of a clean slab (9 atoms): 249 s on 16 vCPUs (AMD EPYC).", "r²SCAN+rVV10 relaxation of whole layers, with the search for lower states, in the DFT code, 4 runs (10 to 12 atoms): 431 to 650 s each on 8 vCPUs (AMD EPYC).", "r²SCAN+rVV10 relaxation of whole layers from a shifted start, with no symmetry, in the DFT code, 8 runs (10 to 12 atoms): 174 to 312 s each on 8 vCPUs (AMD EPYC).", "PBEsol relaxation of a bulk metal in the DFT code, 2 runs (1 atoms): 7 s each on 8 vCPUs (AMD EPYC).", "PBEsol relaxation of a clean slab (9 atoms): 7 s on 16 vCPUs (AMD EPYC).", "PBEsol relaxation of whole layers, with the search for lower states, in the DFT code, 4 runs (10 to 12 atoms): 64 to 100 s each on 8 vCPUs (AMD EPYC).", "PBEsol relaxation of whole layers from a shifted start, with no symmetry, in the DFT code, 4 runs (10 to 12 atoms): 47 to 70 s each on 8 vCPUs (AMD EPYC).", "rev-vdW-DF2 relaxation of a bulk metal in the DFT code, 2 runs (1 atoms): 8 to 9 s each on 8 vCPUs (AMD EPYC).", "rev-vdW-DF2 relaxation of a clean slab (9 atoms): 7 s on 16 vCPUs (AMD EPYC).", "rev-vdW-DF2 relaxation of whole layers, with the search for lower states, in the DFT code, 4 runs (10 to 12 atoms): 80 to 137 s each on 8 vCPUs (AMD EPYC).", "rev-vdW-DF2 relaxation of whole layers from a shifted start, with no symmetry, in the DFT code, 4 runs (10 to 12 atoms): 39 to 82 s each on 8 vCPUs (AMD EPYC).", "RPBE relaxation of a bulk metal in the DFT code, 2 runs (1 atoms): 6 to 8 s each on 8 vCPUs (AMD EPYC).", "RPBE relaxation of a clean slab (9 atoms): 8 s on 16 vCPUs (AMD EPYC).", "RPBE relaxation of whole layers, with the search for lower states, in the DFT code, 4 runs (10 to 12 atoms): 79 to 142 s each on 8 vCPUs (AMD EPYC).", "RPBE relaxation of whole layers from a shifted start, with no symmetry, in the DFT code, 4 runs (10 to 12 atoms): 53 to 76 s each on 8 vCPUs (AMD EPYC).", "r²SCAN+rVV10 single point of a clean slab, with the search for lower states, in the DFT code (9 atoms): 249 s on 16 vCPUs (AMD EPYC).", "r²SCAN+rVV10 states of a free atom in the DFT code (1 atoms): 40 s on 8 vCPUs (AMD EPYC).", "PBEsol single point of a clean slab, with the search for lower states, in the DFT code (9 atoms): 45 s on 16 vCPUs (AMD EPYC).", "PBEsol states of a free atom in the DFT code (1 atoms): 11 s on 8 vCPUs (AMD EPYC).", "rev-vdW-DF2 single point of a clean slab, with the search for lower states, in the DFT code (9 atoms): 49 s on 16 vCPUs (AMD EPYC).", "rev-vdW-DF2 states of a free atom in the DFT code (1 atoms): 23 s on 8 vCPUs (AMD EPYC).", "RPBE single point of a clean slab, with the search for lower states, in the DFT code (9 atoms): 49 s on 16 vCPUs (AMD EPYC).", "RPBE states of a free atom in the DFT code (1 atoms): 11 s on 8 vCPUs (AMD EPYC)."]}